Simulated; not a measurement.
{"series": "Thermal ALD from MoCl5 and SiH3CH3", "what_changes": "the film or its face", "about": "These values are gathered from the members' own records, and the series may have further members that aren't given here. A pair of members is compared in the methods that have both. The methods disagree on it if two put it in opposite orders, each by more than any stated margin, and it's otherwise too close to tell if one is within that margin. Signs are counted likewise. A percentage is null where the mean size is within the margin. Agreement between methods doesn't show that they're right.", "quantities": [{"quantity": "the width of the film's window of self-limited growth up to 400 °C, in K (25 for each temperature in it)", "methods_and_checks": ["Our own mean-field simulations of thermal ALD on one face of the film, every 25 °C from 50 to 650 °C, with rate constants from plane-wave DFT: rev-vdW-DF2's structures and vibrations, and each functional's single points. Doses are 10 Pa of the precursor for 2 s and 100 Pa of each co-reactant for 10 s. optB88-vdW is close kin to rev-vdW-DF2, and RPBE has no dispersion, which can give a molecule a false barrier to landing. The model has only the film's own surface and buries free carbon only where a quantity says so, so it can miss the decomposition that ends a real window. It assumes that by-products never return, so that an uphill cycle can run, that a dose of Si or B limits itself, and that just one layer of a compound film can react in a cycle, and mixes freely. It also assumes that H and a co-reactant's own species don't crowd the precursor's, though in DFT's layers they do. Many windows rest on that, so a note gives rev-vdW-DF2's value with shared crowding where it differs. Each cycle has its own list of steps, whose choice can change a carbon-bearing precursor's growth hundreds of times, and decide whether there is any. A full layer can jam, since a step's products need their whole size in it, which can give a false lack of growth. Growth can be very sensitive to those sizes: making one residue 7% smaller cut one cycle's a hundredfold, and giving fragments that differ only in H their own sizes, in place of one, moved some onsets by over 200 K, in several functionals alike. Growth counts as the film's where it's near its composition, the precursor doesn't go on depositing with its residues, and no one foreign solid stays favoured, with over one atom a nm² of its foreign elements on the face, through all the doses (in unlimited growth, the precursor's) of the last cycle, or of most of the last ones where they swing. One usually is after some dose, so a real film may be impure. Growth doesn't count as self-limited where a longer dose of the precursor, or of a co-reactant with Al or Zn, was found to raise the deposit steeply, to several layers. All four functionals put every checked deposition from a halide, a carbonyl or RuO4 too far uphill, by about half of its enthalpy's mean size, so a lack of growth, or etching, may be false even where they agree. This model missed our pass mark against published processes (70% of each outcome right, and temperatures within 50 K, better than guessing their median and 75% in order). So did an earlier version, whose cases guided its changes. It ran at its own doses, on flat faces, and is fitted to no case, but wasn't built blind to any. Growth counted, self-limited or not, at any temperature that the paper tried, unless one foreign solid stayed favoured. The figures are rev-vdW-DF2's. Its new cases are too few for a pass. Of 6 processes that grew the metal, it grew it in 3, but all of those are just old cases with one more dose. In 6 that grew an oxide or a nitride, it grew no metal, but nothing else either. For 7 precursors, its temperatures of decomposition were a mean 219 K from the published ones (42% of the absolute temperature; +162 K with its sign), or 120 K (23%; +40 K) if their carbon can become graphite, against 85 K for guessing their median. Many of the published ones are only upper bounds, and one is disputed. On the old cases, which are no test of the changes, it grew the metal in 19 of the 24 that did (RPBE in 4, and rev-vdW-DF2 in 2 if every adsorbate crowds every other), and wrongly in 3 of the 11 that didn't. It was off by 78 K (16%; +58 K) in 18 lowest reported temperatures of growth, against 47 K for guessing, and by 267 K (50%; +255 K) in 8 of decomposition, or 126 K (24%; +37 K) with graphite, against 86 K. Temperatures outside 50 to 650 °C count as those ends, and without graphite 9 of the 15 precursors didn't decompose below 650 °C. Most of the processes that grew the metal burn the ligands of Ru, Rh or Ir, and none confirms the model's growth from a chloride, or of a silicide or an aluminide. The model also missed our pass mark on published processes for Co, Cu, Ni, Pt, W and four nitrides, with no silicide or aluminide among them. They were listed beforehand, but the model was then changed after runs on closely related cycles, and a few weren't calculated. In rev-vdW-DF2 it grew the metal in 13 of 15 that did (7 if every adsorbate crowds every other, and 4 in RPBE), though two of those were only a Cu precursor's own decomposition. The count stayed at 13 until more of nitrogen's steps were added, which made it 14, but that came after these results had been seen, so the gain is no test. It grew the metal in just 2 of 12 more that had been set aside as poorer tests. It grew a conducting nitride in 2 of 10 that did, and only from 450 °C. Of 28 that gave an oxide, another nitride or nothing, it wrongly grew the conductor in 11 (4 with that crowding), and nothing in 14. With O₂ or O₃ as the only co-reactant, all 12 processes of Co, Cu, Ni and W really gave oxides, but it gave the metal in 7. It was off by a mean 122 K (23% of the absolute temperature; +89 K with its sign) in 11 lowest reported temperatures of growth, most of all on the nitrides, against 79 K for guessing their median. In 11 temperatures of decomposition, many only bounds and none on Cu or Ni, it was off by 264 K (51%; +264 K), or 135 K (26%; +84 K) with graphite, against 66 K. Those figures count as 650 °C the 2 that didn't grow below that, and the 7 that didn't decompose (1 with graphite)."], "members": [{"member": "Mo₃Si(110)", "note": "MoCl4 leaves as fast as its vapour pressure in the model allows at 75 °C in optB88-vdW. That rate is an upper bound, and the pressure can be several powers of ten off, so any etching, onset or end of growth there is unsure. At 250 °C in RPBE the cycles don't settle, but swing, and their mean is given. Such swings need the model's uniform layer, and may not be real. Up to 400 °C the film is etched as MoCl4 in only some functionals (125 to 200 and 250 to 400 °C in RPBE), so that may be their error. In rev-vdW-DF2 at 200 to 400 °C a dose converts or removes nearly all of the main solid in the one layer within reach, so with a deeper reach it might go on.", "rev-vdW-DF2": 0.0, "r²SCAN+rVV10": 0.0, "optB88-vdW": 0.0, "RPBE": 0.0}, {"member": "Mo₅Si₃(110)", "note": "MoCl4 leaves as fast as its vapour pressure in the model allows at 50 to 75 °C in optB88-vdW. That rate is an upper bound, and the pressure can be several powers of ten off, so any etching, onset or end of growth there is unsure. In rev-vdW-DF2 at 200 to 400 °C a dose converts or removes nearly all of the main solid in the one layer within reach, so with a deeper reach it might go on.", "rev-vdW-DF2": 0.0, "r²SCAN+rVV10": 0.0, "optB88-vdW": 0.0, "RPBE": 0.0}, {"member": "hexagonal MoSi₂(10-11)", "note": "MoCl4 leaves as fast as its vapour pressure in the model allows at 50 °C in optB88-vdW. That rate is an upper bound, and the pressure can be several powers of ten off, so any etching, onset or end of growth there is unsure. In rev-vdW-DF2 at 200 to 400 °C a dose converts or removes nearly all of the main solid in the one layer within reach, so with a deeper reach it might go on. Near or below the simulated amounts of Cl*, DFT's layers rebuild the face or react, so their saturation is unsure, and a real face may go on reacting.", "rev-vdW-DF2": 0.0, "r²SCAN+rVV10": 0.0, "optB88-vdW": 0.0, "RPBE": 0.0}, {"member": "tetragonal MoSi₂(110)", "note": "With shared crowding, 100 K. MoCl4 leaves as fast as its vapour pressure in the model allows at 75 °C in optB88-vdW. That rate is an upper bound, and the pressure can be several powers of ten off, so any etching, onset or end of growth there is unsure. In rev-vdW-DF2 at 275 to 300 and 400 °C a dose converts or removes nearly all of the main solid in the one layer within reach, so with a deeper reach it might go on.", "rev-vdW-DF2": 0.0, "r²SCAN+rVV10": 0.0, "optB88-vdW": 0.0, "RPBE": 0.0}, {"member": "tetragonal MoSi₂(112)", "note": "In rev-vdW-DF2 at 200 to 400 °C a dose converts or removes nearly all of the main solid in the one layer within reach, so with a deeper reach it might go on. Near or below the simulated amounts of CHC*, Cl* and Si*, DFT's layers rebuild the face or react, so their saturation is unsure, and a real face may go on reacting.", "rev-vdW-DF2": 0.0, "r²SCAN+rVV10": 0.0, "optB88-vdW": 0.0, "RPBE": 0.0}], "agreement": {"margin": 25.0, "all methods but RPBE": {"on_each_member's_sign": {"agree": 0, "disagree": 0, "too_close_to_tell": 5}, "on_each_pair's_order": {"agree": 0, "disagree": 0, "too_close_to_tell": 10}}, "all methods": {"on_each_member's_sign": {"agree": 0, "disagree": 0, "too_close_to_tell": 5}, "on_each_pair's_order": {"agree": 0, "disagree": 0, "too_close_to_tell": 10}}, "r²SCAN+rVV10 against rev-vdW-DF2": {"on_each_member's_sign": {"agree": 0, "disagree": 0, "too_close_to_tell": 5}, "on_each_pair's_order": {"agree": 0, "disagree": 0, "too_close_to_tell": 10}, "mean_difference": 0.0, "mean_absolute_difference_as_percent_of_the_mean_size": null, "mean_absolute_difference_in_changes_between_members_as_percent_of_their_mean_size": null}, "optB88-vdW against rev-vdW-DF2": {"on_each_member's_sign": {"agree": 0, "disagree": 0, "too_close_to_tell": 5}, "on_each_pair's_order": {"agree": 0, "disagree": 0, "too_close_to_tell": 10}, "mean_difference": 0.0, "mean_absolute_difference_as_percent_of_the_mean_size": null, "mean_absolute_difference_in_changes_between_members_as_percent_of_their_mean_size": null}, "RPBE against rev-vdW-DF2": {"on_each_member's_sign": {"agree": 0, "disagree": 0, "too_close_to_tell": 5}, "on_each_pair's_order": {"agree": 0, "disagree": 0, "too_close_to_tell": 10}, "mean_difference": 0.0, "mean_absolute_difference_as_percent_of_the_mean_size": null, "mean_absolute_difference_in_changes_between_members_as_percent_of_their_mean_size": null}}}]}